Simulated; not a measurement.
{"formula": "Au2SiTe3", "space_group": "Cc", "property": "band gap", "method": {"name": "HSE06, without phonons or spin–orbit coupling, but for the values that name the coupling", "program": "dft", "known_error": "In our tests on 150 semiconductors to which it gave 1 to 4 eV, HSE06 missed the measured gap by 0.3 eV on average, and was up to about 1 eV too narrow in ionic ones."}, "notes": ["HSE06's band edges were sought on its k-mesh, at points where the ground state's bands lie at or near their edges, and where its own levels pointed to a narrower gap. So a place that symmetry doesn't fix is usually taken from those bands, and is only rough.", "The change that spin–orbit coupling makes to the gap is from HSE06 made self-consistent with it.", "In our tests on 16 gaps under 4 eV, HSE06 with the coupling was 0.2 eV narrower than measured on average, and it can be 1 eV narrower in an ionic crystal.", "Coordinates of k are in the reciprocal axes of the conventional cell."], "caution": "The crystal's structure or ground state is in some doubt; see the notes after the results.", "structure": {"cell": {"a": 7.073, "b": 13.475, "c": 7.013, "beta": 91.75}, "sites": [["Au", "4a", 0, 0.1514, 0], ["Au", "4a", 0.1806, 0.2685, 0.7203], ["Si", "4a", 0.1431, 0.4278, 0.1469], ["Te", "4a", 0.4959, 0.438, 0.1656], ["Te", "4a", 0.4744, 0.0716, 0.317], ["Te", "4a", 0.5451, 0.2326, 0.8042]], "relaxed_in": "r²SCAN+rVV10", "starting_structure": "a guess, made by putting other elements into another crystal's structure, and relaxing or resizing it with learned potentials"}, "values": {"band_gap_eV": 1.42, "gap_type": "indirect, but nearly direct", "valence_top_at": "near k = (0.47, 0.63, −0.45)", "conduction_bottom_at": "near k = (0.6, 0, 0.31)", "least_direct_gap_eV": 1.44, "least_direct_gap_at": "zone-boundary point k = (0.5, 0.5, −0.5)", "band_gap_with_spin_orbit_eV": 1.28, "gap_type_with_spin_orbit": "indirect", "least_direct_gap_with_spin_orbit_eV": 1.35}, "ground_state": {"method": "r²SCAN+rVV10", "program": "dft", "energy_above_hull_meV_per_atom": 72, "band_gap_eV": 1.06, "band_gap_with_spin_orbit_eV": 0.93, "magnetic_order": "none"}, "notes_on_the_results": {"notes": ["At their nearest, the two edges' k-points lie 0.22 Å⁻¹ apart.", "The remaining notes are on the crystal's structure and ground state.", "The crystal's relaxation moved far from the starting structure."]}, "run_times": {"this_property": ["HSE06 single point with band energies (12 atoms, 48 k-points, bands at 7 k-points): 50 s on 16 vCPUs (AMD EPYC).", "HSE06 single point with band energies, 2 runs (12 atoms): 88 s (20 k-points, bands at 4 k-points) and 4.7 min (48 k-points, bands at 3 k-points) on 16 vCPUs (Intel Xeon).", "HSE06+SOC single point with band energies (12 atoms, 20 k-points, bands at 4 k-points): 19 min on 32 vCPUs (Intel Xeon).", "Together these used 12 vCPU-hours."]}}